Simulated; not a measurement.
{"formula": "SrSc4Cu5", "space_group": "P4/mmm", "property": "orbital make-up of the electronic states", "method": {"name": "r²SCAN, with Löwdin's projections of the states", "program": "our DFT code", "known_error": "In our tests on 61 crystals, our DFT code and VASP agreed within 0.05 eV on a centre and 1 point on a share nine times in ten, but another choice of orbitals often changes a share by 10 to 60% of itself, and typically moves a centre by 0.1 eV, or by 0.3 for an early metal's d and 0.7 for a metal's p."}, "notes": ["Our DFT code projects the states on free atoms' orbitals, made orthogonal by Löwdin's method, and our own script averages over energy, so counts and shares are approximate.", "A shell's centre is the mean energy of the middle 80% of its filled states, over all its element's atoms, and its marks are the means around their 10% and 90% points. Its count includes its share of the bonds, so a formally empty shell has one too.", "Energies are from the Fermi level, and states are counted down to −12 eV, or −17 for Sc 3d. A shell may have gaps between its marks, so its centre is a mean and needn't be a level. Weight in a distant band can pull a mark far out, and the centre too.", "Densities of states are of both spins, and are converged to about 5%, except beside narrow peaks and in dips. Those at the Fermi level are averaged over about 0.1 eV, so beside a steep edge they take in its tail.", "The rest of the states lies in shells that aren't named, such as most elements' outer s, or in no orbital, as between the atoms. Most metals' empty p shells aren't projected on, so their neighbours' counts and shares take in part of that weight.", "The empty d shell of Sr is projected on for the shares, and not for the counts.", "The d shells of Sr and Sc are wide enough to take in part of the neighbours' states, so their weight in the filled states and at the Fermi level can be too high."], "structure": {"cell": {"a": 3.318, "c": 16.709}, "sites": [["Sr", "1a", 0, 0, 0], ["Sc", "2g", 0, 0, 0.2155], ["Sc", "2g", 0, 0, 0.4051], ["Cu", "1d", 0.5, 0.5, 0.5], ["Cu", "2h", 0.5, 0.5, 0.1343], ["Cu", "2h", 0.5, 0.5, 0.3094]], "relaxed_in": "r²SCAN", "starting_structure": "a guess, made by putting other elements into a known structure and scaling its cell"}, "values": {"filled_shells": {"Sc 3d": {"electrons_per_atom": 2.0, "centre_eV": -1.85, "lower_mark_eV": -4.0, "upper_mark_eV": -0.2}, "Cu 3d": {"electrons_per_atom": 9.7, "centre_eV": -3.26, "lower_mark_eV": -3.7, "upper_mark_eV": -2.7}}, "states_at_the_fermi_level_per_eV_per_atom": 0.68, "mean_states_per_eV_per_atom_in_ranges_from_the_fermi_level": {"−1.5 to 0 eV": 0.54, "−0.3 to 0 eV": 0.71, "0 to 0.3 eV": 0.64, "0 to 1.5 eV": 0.8}, "shares_at_the_fermi_level_percent": {"Sc 3d": 50, "Sr 4d": 11, "Cu 3d": 7, "the rest": 32}, "states_at_the_fermi_level_per_eV_per_atom_of_its_element": {"Sr 4d": 0.77, "Sc 3d": 0.84, "Cu 3d": 0.096}}, "ground_state": {"method": "r²SCAN", "program": "our DFT code", "energy_above_hull_meV_per_atom": 64, "magnetic_order": "none"}, "notes_on_the_results": {"notes": ["Within 1.5 eV of the Fermi level the density of states, per eV and atom and averaged over about 0.1 eV, is highest (1.33) at +0.70 eV. It stays above half of that from +0.23 to +0.97 eV. Within 1.5 eV of the Fermi level it is lowest (0.25) at the lower end of that range."]}, "run_times": {"this_property": ["Our DFT code, r²SCAN single point with density of states, 2 runs (10 atoms, 363 k-points, 1,600-point k-mesh for the density of states): 14 to 17 s each on 16 vCPUs (AMD EPYC).", "Of these, the runs added for the analysis of the shells (methods run: r²SCAN) used 3.7 vCPU-minutes.", "Of these, the runs added for the analysis of the Fermi level (methods run: r²SCAN) used 4.5 vCPU-minutes.", "A calculation may also rest on runs that weren't added for it."]}}